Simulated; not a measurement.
{"series": "Substitutes for Nb, and its vacancy, at the 1/2⟨111⟩ edge dislocation in Nb", "what_changes": "the defect", "about": "These values are gathered from the members' own records, and the series may have further members that aren't given here. A pair of members is compared in the methods that have both. The methods disagree on it if two put it in opposite orders, each by more than any stated margin, and it's otherwise too close to tell if one is within that margin. Signs are counted likewise. A percentage is null where the mean size is within the margin. Agreement between methods doesn't show that they're right.", "quantities": [{"quantity": "the binding energy at the best place found, in eV (positive for attraction)", "methods_and_checks": ["Plane-wave PAW DFT, on periodic arrays of dislocations 1 to 4 nm apart. PBEsol relaxed the structures, or RPBE those of Fe, Co and Ni, and the other methods are single points. This kind of calculation narrowly missed its check against measurements. r²SCAN gave 9 of 13 bindings within a factor of 1.5 (median error 18%), while H in Al, N in Fe, O in Ta and Ag in Al were 36 to 70% too weak. Differences between like cases had 13 of 16 signs right, but a median error of 53%, where 50% was allowed. That covers only the hosts Al, Fe, Ni, Cu, Ag, Ta and W."], "members": [{"member": "vacancy", "PBEsol": 1.74, "r²SCAN": 1.75, "RPBE": 1.62}, {"member": "Mg", "PBEsol": 0.33, "r²SCAN": 0.3, "RPBE": 0.32}, {"member": "Al", "PBEsol": 0.28, "r²SCAN": 0.29, "RPBE": 0.3}, {"member": "Si", "PBEsol": 0.71, "r²SCAN": 0.75, "RPBE": 0.74}, {"member": "P", "PBEsol": 1.13, "r²SCAN": 1.17, "RPBE": 1.14}, {"member": "S", "PBEsol": 1.31, "r²SCAN": 1.32, "RPBE": 1.25}, {"member": "Ar", "PBEsol": 1.02, "r²SCAN": 1.12, "RPBE": 1.2}, {"member": "Sc", "PBEsol": 0.63, "r²SCAN": 0.63, "RPBE": 0.62}, {"member": "Ti", "PBEsol": 0.3, "r²SCAN": 0.27, "RPBE": 0.25}, {"member": "V", "note": "Its record lists doubts.", "PBEsol": 0.48, "r²SCAN": 0.39, "RPBE": 0.43}, {"member": "Cr", "note": "Its record lists doubts.", "PBEsol": 0.59, "r²SCAN": 0.45, "RPBE": 0.52}, {"member": "Mn", "PBEsol": 0.65, "r²SCAN": 0.54, "RPBE": 0.59}, {"member": "Fe", "PBEsol": 0.7, "r²SCAN": 0.54, "RPBE": 0.62}, {"member": "Co", "PBEsol": 0.71, "r²SCAN": 0.56, "RPBE": 0.65}, {"member": "Cu", "PBEsol": 0.58, "r²SCAN": 0.59, "RPBE": 0.52}, {"member": "Zn", "PBEsol": 0.44, "r²SCAN": 0.44, "RPBE": 0.39}, {"member": "Ga", "PBEsol": 0.42, "r²SCAN": 0.43, "RPBE": 0.4}, {"member": "Ge", "PBEsol": 0.56, "r²SCAN": 0.58, "RPBE": 0.56}, {"member": "Y", "PBEsol": 1.12, "r²SCAN": 1.16, "RPBE": 1.13}, {"member": "Mo", "note": "Its record lists doubts.", "PBEsol": 0.01, "r²SCAN": 0.0, "RPBE": 0.01}, {"member": "Ru", "PBEsol": 0.12, "r²SCAN": 0.11, "RPBE": 0.13}, {"member": "Rh", "PBEsol": 0.19, "r²SCAN": 0.18, "RPBE": 0.18}, {"member": "Pd", "PBEsol": 0.17, "r²SCAN": 0.17, "RPBE": 0.16}, {"member": "Ag", "PBEsol": 0.07, "r²SCAN": 0.06, "RPBE": 0.05}, {"member": "In", "PBEsol": 0.13, "r²SCAN": 0.06, "RPBE": 0.15}, {"member": "Sn", "PBEsol": 0.08, "r²SCAN": -0.01, "RPBE": 0.09}, {"member": "Sb", "PBEsol": 0.09, "r²SCAN": 0.0, "RPBE": 0.1}, {"member": "Hf", "PBEsol": 0.46, "r²SCAN": 0.45, "RPBE": 0.46}, {"member": "Ta", "note": "Its record lists doubts.", "PBEsol": -0.01, "r²SCAN": -0.02, "RPBE": -0.01}, {"member": "W", "note": "Its record lists doubts.", "PBEsol": -0.07, "r²SCAN": -0.07, "RPBE": -0.06}, {"member": "Re", "note": "Its record lists doubts.", "PBEsol": -0.08, "r²SCAN": -0.1, "RPBE": -0.06}, {"member": "Os", "note": "Its record lists doubts.", "PBEsol": -0.03, "r²SCAN": -0.04, "RPBE": 0.0}, {"member": "Ir", "PBEsol": 0.04, "r²SCAN": 0.04, "RPBE": 0.07}, {"member": "Pt", "PBEsol": 0.06, "r²SCAN": 0.05, "RPBE": 0.08}, {"member": "Au", "note": "Its record lists doubts.", "PBEsol": 0.0, "r²SCAN": 0.0, "RPBE": 0.01}, {"member": "Bi", "PBEsol": 0.34, "r²SCAN": 0.21, "RPBE": 0.34}], "agreement": {"margin": 0.03, "all methods": {"on_each_member's_sign": {"agree": 30, "disagree": 0, "too_close_to_tell": 6}, "on_each_pair's_order": {"agree": 559, "disagree": 16, "too_close_to_tell": 55}}, "r²SCAN against PBEsol": {"on_each_member's_sign": {"agree": 30, "disagree": 0, "too_close_to_tell": 6}, "on_each_pair's_order": {"agree": 565, "disagree": 12, "too_close_to_tell": 53}, "mean_difference": -0.025, "mean_absolute_difference_as_percent_of_the_mean_size": 9.5, "mean_absolute_difference_in_changes_between_members_as_percent_of_their_mean_size": 13.3}, "RPBE against PBEsol": {"on_each_member's_sign": {"agree": 32, "disagree": 0, "too_close_to_tell": 4}, "on_each_pair's_order": {"agree": 584, "disagree": 2, "too_close_to_tell": 44}, "mean_difference": -0.00889, "mean_absolute_difference_as_percent_of_the_mean_size": 7.4, "mean_absolute_difference_in_changes_between_members_as_percent_of_their_mean_size": 10.4}}}]}